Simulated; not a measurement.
{"series": "W clusters on bare GaN(10-10)", "what_changes": "the number of atoms", "about": "These values are gathered from the members' own records, and the series may have further members that aren't given here. A pair of members is compared in the methods that have both. The methods disagree on it if two put it in opposite orders, each by more than any stated margin, and it's otherwise too close to tell if one is within that margin. Signs are counted likewise. A percentage is null where the mean size is within the margin. Agreement between methods doesn't show that they're right.", "quantities": [{"quantity": "heaped less flat, for the whole cluster (positive if flat is lower), in eV", "methods_and_checks": ["Slab DFT in our DFT code, on the lowest flat and heaped clusters that a search with learned potentials and DFT found. Each semilocal method relaxed those, and any hybrid's or VASP's values are single points. A positive binding is a gain. One that breaks or much stretches a bond of the slab counts as reacted, and is used only where no other was found, or where most clusters react. A cluster is heaped if an atom sits on top of others, or stands over 1.2 Å above one and clearly further from the slab, so an upright one counts. Any other is called flat, and can be tilted, puckered or even three-dimensional. Either may be a saddle. This method missed our own marks against measurements. In r²SCAN+rVV10, dimers' binding on metals had a median error of 47% (0.09 eV; always guessing the measured median gives 34%), too strong in 6 of 14, with the right sign in 10 of 11 changes over 0.1 eV. Lone atoms' binding, nearly all on metals, had a median error of 26% (0.53 eV; always guessing the measured median gives 15%), too strong in 21 of 26, with the right sign in 48 of 62 changes over 0.1 eV. Whether the flat cluster of six is the lower gave the observed wetting in 50 of 59 pairs, and wrongly said 'wets' in 9 and 'does not wet' in 0, while guessing that metals alone are wetted gets 50. No nitride, silica or passivated face was among these. The search can miss a form's lowest cluster, and the slab, its mesh or a sheet's cell can be too small. A search of twice the effort from another seed, on 25 random pairs whose surface mostly stays intact, ended over 0.1 eV lower for 8 of 129 structures and as much higher for 1 (by at most 1.2 eV, or 11% of that one's binding against free atoms). It found 6 forms that the first hadn't, and missed 3. With a denser mesh (and a metal one layer thicker) or a wider sheet, the binding per atom of 12 clusters of four against free atoms moved by at most 0.09 eV (2%). Heaped less flat moved by at most 0.11 eV (10% of its mean size), but for one case whose new search missed the lowest heap, by 2.0 eV."], "members": [{"member": "2 atoms", "note": "Its own record lists doubts.", "r²SCAN+rVV10": 2.39, "PBEsol": 2.4, "rev-vdW-DF2": 2.38, "HSE06+D3(BJ)": 2.44}, {"member": "3 atoms", "note": "Its own record lists doubts.", "r²SCAN+rVV10": 1.14, "PBEsol": 0.95, "rev-vdW-DF2": 1.0}, {"member": "4 atoms", "note": "Its flat form's atoms differ in height by 1.0 Å, so that form isn't a level layer. A reacted structure lies 1.8 eV lower in r²SCAN+rVV10. Its own record lists doubts.", "r²SCAN+rVV10": 0.95, "PBEsol": 0.53, "rev-vdW-DF2": 0.55, "HSE06+D3(BJ)": 1.02}, {"member": "5 atoms", "note": "A reacted structure lies 1.4 eV lower in r²SCAN+rVV10. Its own record lists doubts.", "r²SCAN+rVV10": 0.73, "PBEsol": 0.69, "rev-vdW-DF2": 0.7}, {"member": "6 atoms", "note": "Its flat form's atoms differ in height by 1.0 Å, so that form isn't a level layer. Its own record lists doubts.", "r²SCAN+rVV10": 0.27, "PBEsol": -0.09, "rev-vdW-DF2": -0.02, "HSE06+D3(BJ)": 0.55}], "agreement": {"margin": 0.05, "all methods": {"on_each_member's_sign": {"agree": 4, "disagree": 1}, "on_each_pair's_order": {"agree": 9, "disagree": 1}}, "PBEsol against r²SCAN+rVV10": {"on_each_member's_sign": {"agree": 4, "disagree": 1}, "on_each_pair's_order": {"agree": 9, "disagree": 1}, "mean_difference": -0.2, "mean_absolute_difference_as_percent_of_the_mean_size": 18.6, "mean_absolute_difference_in_changes_between_members_as_percent_of_their_mean_size": 25.4}, "rev-vdW-DF2 against r²SCAN+rVV10": {"on_each_member's_sign": {"agree": 4, "disagree": 0, "too_close_to_tell": 1}, "on_each_pair's_order": {"agree": 9, "disagree": 1}, "mean_difference": -0.174, "mean_absolute_difference_as_percent_of_the_mean_size": 15.9, "mean_absolute_difference_in_changes_between_members_as_percent_of_their_mean_size": 22.4}, "HSE06+D3(BJ) against r²SCAN+rVV10": {"on_each_member's_sign": {"agree": 3, "disagree": 0}, "on_each_pair's_order": {"agree": 3, "disagree": 0}, "mean_difference": 0.133, "mean_absolute_difference_as_percent_of_the_mean_size": 11.1, "mean_absolute_difference_in_changes_between_members_as_percent_of_their_mean_size": 10.8}}}, {"quantity": "binding of the last atom, against a lone adatom, in eV", "methods_and_checks": ["Slab DFT in our DFT code, on the lowest flat and heaped clusters that a search with learned potentials and DFT found. Each semilocal method relaxed those, and any hybrid's or VASP's values are single points. A positive binding is a gain. One that breaks or much stretches a bond of the slab counts as reacted, and is used only where no other was found, or where most clusters react. A cluster is heaped if an atom sits on top of others, or stands over 1.2 Å above one and clearly further from the slab, so an upright one counts. Any other is called flat, and can be tilted, puckered or even three-dimensional. Either may be a saddle. This method missed our own marks against measurements. In r²SCAN+rVV10, dimers' binding on metals had a median error of 47% (0.09 eV; always guessing the measured median gives 34%), too strong in 6 of 14, with the right sign in 10 of 11 changes over 0.1 eV. Lone atoms' binding, nearly all on metals, had a median error of 26% (0.53 eV; always guessing the measured median gives 15%), too strong in 21 of 26, with the right sign in 48 of 62 changes over 0.1 eV. Whether the flat cluster of six is the lower gave the observed wetting in 50 of 59 pairs, and wrongly said 'wets' in 9 and 'does not wet' in 0, while guessing that metals alone are wetted gets 50. No nitride, silica or passivated face was among these. The search can miss a form's lowest cluster, and the slab, its mesh or a sheet's cell can be too small. A search of twice the effort from another seed, on 25 random pairs whose surface mostly stays intact, ended over 0.1 eV lower for 8 of 129 structures and as much higher for 1 (by at most 1.2 eV, or 11% of that one's binding against free atoms). It found 6 forms that the first hadn't, and missed 3. With a denser mesh (and a metal one layer thicker) or a wider sheet, the binding per atom of 12 clusters of four against free atoms moved by at most 0.09 eV (2%). Heaped less flat moved by at most 0.11 eV (10% of its mean size), but for one case whose new search missed the lowest heap, by 2.0 eV."], "members": [{"member": "2 atoms", "note": "Its own record lists doubts.", "r²SCAN+rVV10": 1.52, "PBEsol": 1.5, "rev-vdW-DF2": 1.25, "HSE06+D3(BJ)": 1.6}, {"member": "3 atoms", "note": "Its own record lists doubts.", "r²SCAN+rVV10": 1.5, "PBEsol": 1.67, "rev-vdW-DF2": 1.3}, {"member": "4 atoms", "note": "Its flat form's atoms differ in height by 1.0 Å, so that form isn't a level layer. A reacted structure lies 1.8 eV lower in r²SCAN+rVV10. Its own record lists doubts.", "r²SCAN+rVV10": 2.18, "PBEsol": 2.11, "rev-vdW-DF2": 1.83}, {"member": "5 atoms", "note": "A reacted structure lies 1.4 eV lower in r²SCAN+rVV10. Its own record lists doubts.", "r²SCAN+rVV10": 2.07, "PBEsol": 2.34, "rev-vdW-DF2": 2.12}, {"member": "6 atoms", "note": "Its flat form's atoms differ in height by 1.0 Å, so that form isn't a level layer. Its own record lists doubts.", "r²SCAN+rVV10": 2.58, "PBEsol": 2.62, "rev-vdW-DF2": 2.27}], "agreement": {"margin": 0.05, "all methods": {"on_each_member's_sign": {"agree": 5, "disagree": 0}, "on_each_pair's_order": {"agree": 8, "disagree": 1, "too_close_to_tell": 1}}, "PBEsol against r²SCAN+rVV10": {"on_each_member's_sign": {"agree": 5, "disagree": 0}, "on_each_pair's_order": {"agree": 8, "disagree": 1, "too_close_to_tell": 1}, "mean_difference": 0.078, "mean_absolute_difference_as_percent_of_the_mean_size": 5.8, "mean_absolute_difference_in_changes_between_members_as_percent_of_their_mean_size": 30.9}, "rev-vdW-DF2 against r²SCAN+rVV10": {"on_each_member's_sign": {"agree": 5, "disagree": 0}, "on_each_pair's_order": {"agree": 8, "disagree": 1, "too_close_to_tell": 1}, "mean_difference": -0.216, "mean_absolute_difference_as_percent_of_the_mean_size": 12.0, "mean_absolute_difference_in_changes_between_members_as_percent_of_their_mean_size": 32.3}}}, {"quantity": "energy per atom over the bulk metal, in eV", "methods_and_checks": ["Slab DFT in our DFT code, on the lowest flat and heaped clusters that a search with learned potentials and DFT found. Each semilocal method relaxed those, and any hybrid's or VASP's values are single points. A positive binding is a gain. One that breaks or much stretches a bond of the slab counts as reacted, and is used only where no other was found, or where most clusters react. A cluster is heaped if an atom sits on top of others, or stands over 1.2 Å above one and clearly further from the slab, so an upright one counts. Any other is called flat, and can be tilted, puckered or even three-dimensional. Either may be a saddle. This method missed our own marks against measurements. In r²SCAN+rVV10, dimers' binding on metals had a median error of 47% (0.09 eV; always guessing the measured median gives 34%), too strong in 6 of 14, with the right sign in 10 of 11 changes over 0.1 eV. Lone atoms' binding, nearly all on metals, had a median error of 26% (0.53 eV; always guessing the measured median gives 15%), too strong in 21 of 26, with the right sign in 48 of 62 changes over 0.1 eV. Whether the flat cluster of six is the lower gave the observed wetting in 50 of 59 pairs, and wrongly said 'wets' in 9 and 'does not wet' in 0, while guessing that metals alone are wetted gets 50. No nitride, silica or passivated face was among these. The search can miss a form's lowest cluster, and the slab, its mesh or a sheet's cell can be too small. A search of twice the effort from another seed, on 25 random pairs whose surface mostly stays intact, ended over 0.1 eV lower for 8 of 129 structures and as much higher for 1 (by at most 1.2 eV, or 11% of that one's binding against free atoms). It found 6 forms that the first hadn't, and missed 3. With a denser mesh (and a metal one layer thicker) or a wider sheet, the binding per atom of 12 clusters of four against free atoms moved by at most 0.09 eV (2%). Heaped less flat moved by at most 0.11 eV (10% of its mean size), but for one case whose new search missed the lowest heap, by 2.0 eV."], "members": [{"member": "2 atoms", "note": "Its own record lists doubts.", "r²SCAN+rVV10": 3.4, "PBEsol": 3.47, "rev-vdW-DF2": 3.15}, {"member": "3 atoms", "note": "Its own record lists doubts.", "r²SCAN+rVV10": 3.15, "PBEsol": 3.16, "rev-vdW-DF2": 2.92}, {"member": "4 atoms", "note": "Its flat form's atoms differ in height by 1.0 Å, so that form isn't a level layer. A reacted structure lies 1.8 eV lower in r²SCAN+rVV10. Its own record lists doubts.", "r²SCAN+rVV10": 2.86, "PBEsol": 2.9, "rev-vdW-DF2": 2.68}, {"member": "5 atoms", "note": "A reacted structure lies 1.4 eV lower in r²SCAN+rVV10. Its own record lists doubts.", "r²SCAN+rVV10": 2.7, "PBEsol": 2.69, "rev-vdW-DF2": 2.47}, {"member": "6 atoms", "note": "Its flat form's atoms differ in height by 1.0 Å, so that form isn't a level layer. Its own record lists doubts.", "r²SCAN+rVV10": 2.51, "PBEsol": 2.51, "rev-vdW-DF2": 2.31}], "agreement": {"margin": 0.04, "all methods": {"on_each_member's_sign": {"agree": 5, "disagree": 0}, "on_each_pair's_order": {"agree": 10, "disagree": 0}}, "PBEsol against r²SCAN+rVV10": {"on_each_member's_sign": {"agree": 5, "disagree": 0}, "on_each_pair's_order": {"agree": 10, "disagree": 0}, "mean_difference": 0.022, "mean_absolute_difference_as_percent_of_the_mean_size": 0.9, "mean_absolute_difference_in_changes_between_members_as_percent_of_their_mean_size": 9.0}, "rev-vdW-DF2 against r²SCAN+rVV10": {"on_each_member's_sign": {"agree": 5, "disagree": 0}, "on_each_pair's_order": {"agree": 10, "disagree": 0}, "mean_difference": -0.218, "mean_absolute_difference_as_percent_of_the_mean_size": 7.5, "mean_absolute_difference_in_changes_between_members_as_percent_of_their_mean_size": 7.6}}}]}